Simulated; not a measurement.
{"series": "Competing phases: perovskite BaTiO₃ with n times 1 La for Ba and 1 Ga for Ti, with its cations in a quasi-random order, stress-free", "what_changes": "the share", "about": "These values are gathered from the members' own records, and the series may have further members that aren't given here. A pair of members is compared in the methods that have both. The methods disagree on it if two put it in opposite orders, each by more than any stated margin, and it's otherwise too close to tell if one is within that margin. Signs are counted likewise. A percentage is null where the mean size is within the margin. Agreement between methods doesn't show that they're right.", "quantities": [{"quantity": "its energy over the compounds into which it could split, in meV per formula unit", "methods_and_checks": ["DFT in VASP at 0 K, in small ordered cells, from structures that the learned potential PET-MAD proposed. Each functional has its own relaxations, but for HSE06, which is on the r²SCAN+rVV10 structures. For such cells it has no check against measurements. A doped cell is one arrangement in one shape of cell, either of which can decide the sign of a change."], "members": [{"member": "n = 1 in 8 formula units, Ba₇LaTi₇GaO₂₄", "r²SCAN+rVV10": 21.8, "PBEsol": 20.6, "LDA": 12.5, "HSE06": 27.4}, {"member": "n = 2 in 8 formula units, Ba₆La₂Ti₆Ga₂O₂₄", "note": "As the cell repeats, its added La and Ga atoms form endless rows of sites under 4 Å apart.", "r²SCAN+rVV10": 24.4, "PBEsol": 27.8, "LDA": 16.0, "HSE06": 30.3}, {"member": "n = 4 in 8 formula units, Ba₄La₄Ti₄Ga₄O₂₄", "note": "As the cell repeats, its added La and Ga atoms form an endless network of sites under 4 Å apart.", "r²SCAN+rVV10": 49.3, "PBEsol": 55.4, "LDA": 40.2, "HSE06": 59.6}], "agreement": {"margin": 1.5, "all methods": {"on_each_member's_sign": {"agree": 3, "disagree": 0}, "on_each_pair's_order": {"agree": 3, "disagree": 0}}, "PBEsol against r²SCAN+rVV10": {"on_each_member's_sign": {"agree": 3, "disagree": 0}, "on_each_pair's_order": {"agree": 3, "disagree": 0}, "mean_difference": 2.77, "mean_absolute_difference_as_percent_of_the_mean_size": 11.2, "mean_absolute_difference_in_changes_between_members_as_percent_of_their_mean_size": 26.5}, "LDA against r²SCAN+rVV10": {"on_each_member's_sign": {"agree": 3, "disagree": 0}, "on_each_pair's_order": {"agree": 3, "disagree": 0}, "mean_difference": -8.93, "mean_absolute_difference_as_percent_of_the_mean_size": 28.1, "mean_absolute_difference_in_changes_between_members_as_percent_of_their_mean_size": 3.3}, "HSE06 against r²SCAN+rVV10": {"on_each_member's_sign": {"agree": 3, "disagree": 0}, "on_each_pair's_order": {"agree": 3, "disagree": 0}, "mean_difference": 7.27, "mean_absolute_difference_as_percent_of_the_mean_size": 22.8, "mean_absolute_difference_in_changes_between_members_as_percent_of_their_mean_size": 17.1}}}]}